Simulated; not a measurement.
{"material": "amorphous La₆₅Si₃₅ oxynitride with 12% N", "family": "silicate, aluminate and oxynitride glasses", "design": {"Al": 0, "Mg": 0, "Sr": 0, "La": 65, "Y": 0, "Sc": 0, "Ta": 0, "Ti": 0, "nitrogen": 12}, "nominal_atomic_percent": {"La": 25.19, "Si": 13.56, "O": 53.89, "N": 7.35}, "method": "One small cell of this glass, which a learned potential quenched from the melt. r²SCAN in the DFT code relaxed the atoms without spin, in a cell whose volume the potential had set, and HSE06 was run on the result. A gap lies between a cell's highest filled and lowest empty levels at Γ, so tail and defect states count. The formation energy is from the elements' crystals and O₂ and N₂ molecules, with no correction. The quench is many orders of magnitude faster than any real melt's, and the glass has no hydrogen or pores, so a deposited film may be denser or lighter. This composition may crystallise, unmix or lose nitrogen when it is really melted.", "check_against_measurements": "None of these values has been checked against measurements.", "atoms_in_the_cell": {"La": 20, "N": 6, "O": 43, "Si": 11}, "shows_crystalline_order": false, "formation_energy_ev_per_atom": -3.218, "r2scan_gap_ev": 3.796, "hse06_gap_ev": 4.723, "relaxation": {"converged": true, "steps": 12, "energy_change_ev": -0.129, "largest_force_left_ev_per_angstrom": 0.054}, "structure_from_the_learned_potential": {"cubic_cell_side_angstrom": 10.693, "positions_angstrom": {"La": [[7.197, 9.966, 1.171], [10.496, 9.793, 3.776], [8.682, 5.623, 9.434], [10.518, 2.805, 7.383], [10.187, 1.724, 0.599], [10.469, 8.48, 0.153], [7.149, 8.212, 4.875], [9.096, 5.301, 2.614], [4.625, 5.242, 3.767], [5.705, 4.879, 7.283], [4.725, 0.322, 8.274], [9.022, 9.903, 7.665], [4.37, 0.499, 3.53], [3.677, 7.972, 10.652], [8.173, 1.778, 3.937], [2.907, 3.607, 10.482], [3.561, 8.245, 5.853], [1.396, 2.971, 3.334], [10.625, 6.834, 6.544], [6.314, 3.103, 0.941]], "N": [[1.005, 5.649, 2.913], [3.32, 4.596, 6.103], [4.797, 8.736, 8.736], [2.368, 10.587, 7.524], [0.913, 3.675, 1.107], [2.486, 10.205, 10.268]], "O": [[2.659, 1.363, 1.745], [3.687, 5.007, 8.686], [9.554, 10.218, 1.222], [8.28, 7.687, 1.611], [10.268, 6.012, 0.6], [6.722, 6.668, 8.528], [7.484, 9.044, 9.605], [4.342, 1.526, 10.362], [6.719, 3.47, 9.077], [5.739, 7.756, 0.931], [1.206, 7.768, 4.755], [1.341, 1.856, 9.231], [9.276, 3.145, 9.45], [10.47, 1.416, 3.126], [1.093, 4.684, 7.787], [6.914, 8.983, 7.116], [3.76, 2.783, 4.26], [8.087, 10.131, 3.694], [7.274, 5.444, 0.69], [7.632, 1.314, 10.319], [0.03, 10.366, 9.226], [5.354, 6.658, 5.661], [6.319, 1.368, 2.533], [9.677, 3.585, 4.983], [8.194, 1.564, 7.655], [4.423, 4.175, 1.582], [8.809, 6.059, 4.896], [5.156, 9.604, 4.891], [1.974, 2.194, 6.017], [2.18, 10.553, 4.75], [0.017, 0.582, 6.184], [3.312, 7.141, 3.436], [6.626, 6.312, 3.035], [9.883, 7.523, 8.624], [9.43, 8.681, 5.77], [7.038, 3.984, 5.22], [8.467, 3.175, 2.072], [4.587, 2.212, 6.776], [2.203, 6.005, 0.326], [4.442, 10.116, 1.351], [8.807, 4.77, 7.155], [1.12, 8.306, 2.21], [2.299, 6.885, 7.308]], "Si": [[6.887, 6.815, 1.499], [8.504, 4.595, 5.561], [7.883, 2.327, 9.054], [6.426, 8.295, 8.554], [1.573, 0.223, 9.028], [1.676, 7.178, 3.29], [1.655, 0.522, 6.135], [0.987, 5.373, 1.199], [3.423, 0.471, 0.603], [3.474, 2.944, 5.875], [2.588, 5.289, 7.492]]}}, "structure_relaxed_by_dft": {"cubic_cell_side_angstrom": 10.693, "positions_angstrom": {"La": [[7.19, 9.964, 1.194], [10.426, 9.774, 3.719], [8.693, 5.652, 9.419], [10.542, 2.797, 7.387], [10.201, 1.714, 0.584], [10.483, 8.502, 0.099], [7.106, 8.191, 4.927], [9.123, 5.292, 2.636], [4.522, 5.242, 3.705], [5.691, 4.868, 7.245], [4.751, 0.257, 8.245], [9.047, 9.877, 7.652], [4.357, 0.51, 3.536], [3.69, 8.021, 0.151], [8.141, 1.8, 3.929], [2.895, 3.603, 10.428], [3.472, 8.254, 5.736], [1.386, 2.968, 3.308], [10.628, 6.793, 6.492], [6.314, 3.129, 0.901]], "N": [[1.032, 5.65, 2.882], [3.297, 4.605, 6.035], [4.958, 8.789, 9.058], [2.345, 10.55, 7.508], [0.891, 3.688, 1.064], [2.458, 10.183, 10.286]], "O": [[2.637, 1.409, 1.701], [3.7, 5.002, 8.629], [9.553, 10.205, 1.242], [8.29, 7.679, 1.878], [10.261, 6.053, 0.593], [6.754, 6.666, 8.437], [7.709, 8.834, 9.704], [4.341, 1.515, 10.348], [6.722, 3.443, 9.044], [5.779, 7.833, 1.163], [1.163, 7.787, 4.686], [1.407, 1.865, 9.225], [9.278, 3.137, 9.46], [10.448, 1.411, 3.102], [1.122, 4.667, 7.781], [6.866, 9.086, 7.242], [3.736, 2.757, 4.242], [8.061, 10.148, 3.697], [7.298, 5.54, 0.67], [7.63, 1.278, 10.282], [0.017, 10.438, 9.239], [5.287, 6.688, 5.64], [6.316, 1.385, 2.501], [9.701, 3.607, 4.957], [8.238, 1.564, 7.644], [4.395, 4.156, 1.561], [8.741, 6.051, 4.918], [5.145, 9.62, 4.934], [1.949, 2.182, 6.017], [2.195, 10.544, 4.745], [0.005, 0.559, 6.173], [3.287, 7.221, 3.353], [6.606, 6.135, 3.068], [9.941, 7.518, 8.555], [9.38, 8.653, 5.744], [7.07, 3.931, 5.285], [8.443, 3.179, 2.047], [4.557, 2.229, 6.77], [2.197, 6.039, 0.301], [4.406, 10.155, 1.395], [8.874, 4.768, 7.157], [1.102, 8.311, 2.142], [2.303, 6.878, 7.243]], "Si": [[6.914, 6.818, 1.619], [8.521, 4.578, 5.579], [7.897, 2.313, 9.038], [6.513, 8.286, 8.67], [1.584, 0.222, 9.023], [1.65, 7.201, 3.229], [1.641, 0.505, 6.118], [0.989, 5.384, 1.165], [3.406, 0.488, 0.588], [3.446, 2.942, 5.854], [2.597, 5.293, 7.449]]}}, "run_times": ["a learned potential's quench at 7 K/ps in LAMMPS, 4 melts to a run, 4 runs (400 atoms): 2,593 to 2,724 s each on 4 vCPUs (AMD EPYC).", "a learned potential's quench of 6 small cells in LAMMPS (80 atoms): 205 s on 4 vCPUs (AMD EPYC).", "r²SCAN relaxation, 6 runs (80 atoms): 35 to 136 s each on 16 vCPUs (AMD EPYC, Intel Xeon).", "r²SCAN single point, 6 runs (80 atoms): 7 to 15 s each on 16 vCPUs (AMD EPYC, Intel Xeon).", "HSE06 single point, 6 runs (80 atoms): 22 to 26 s each on 16 vCPUs (AMD EPYC, Intel Xeon)."]}